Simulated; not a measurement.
{"film": "amorphous In–Ga–Zn oxide (In:Ga:Zn = 2:3:1)", "defect": "an oxygen vacancy", "series": "Oxygen vacancies in amorphous In–Ga–Zn oxide (In:Ga:Zn = 2:3:1), from site to site", "method": "Plane-wave PAW DFT in our DFT code, at the one k-point (¼, ¼, ¼) and at the film's own fixed lattice. r²SCAN found the structures, with the middle of a smooth cutoff at 330 eV in the searches and then at 540 eV. HSE06, DD-PBE0 and HISS are single points at those structures, at 510 eV. DD-PBE0 has 1/ε∞ = 0.282 of exact exchange, by the film's calculated ε∞, and HISS is a double range-separated hybrid. An even number of electrons was relaxed without spin, and then tested for a lower magnetic state in r²SCAN, but in the hybrids only at saddles with a narrow gap. \"HSE06, relaxed\" is no single point, but has each structure converged again in HSE06. At each charge DFT relaxed starting structures about the site, and for a full shell that stayed there a learned potential proposed more. The lowest form at the site was taken, which needn't be the lowest in the cell. Where hops were searched, it then settled, step by step, into any lower minimum that it reaches with its electrons kept, either over less than 0.2 eV or, if that minimum is no hop away, by a way no higher than its lowest hop. Values are for the settled form unless they say otherwise. A vacancy lies at that O site of the perfect film which is left over when all O are matched to those by the least movement, so it can move while trapped electrons stay on some of the same metals. An ionised one often settles at another site, and its main level then includes that move. Annealing, which wasn't done, would let an ionised one find lower sites and the glass close up further about it, and so raise its levels. A hop moves an O or H by over 1.5 Å to another site, or changes what an H is bonded to. It keeps any trapped electrons at every minimum and saddle on its way, and in r²SCAN has a barrier back of at least 0.15 eV. Its barrier is r²SCAN's highest saddle over the start, with no zero-point energy or correction for images. Where it has several, those within 0.1 eV of that one were tested too, and some lower ones, as where its prefactor is large. Its rate adds the waiting time over any of them that lengthens the wait by a quarter or more in some method. An untested one may still be the slowest. A rate is along that one way, and counts no time in any minimum but the start. A hop's end may fall further. A single hop may be undone, so these aren't the activation energies of diffusion. Climbing-image nudged elastic bands (NEBs) ran towards the likeliest neighbouring minima. A saddle was sought at each hump, and any that converged was relaxed down both sides, until saddles, or NEBs with no hump, joined the two ends, or a few rounds had run. The lowest hops found are given, with each sort of end in turn. Rates are from harmonic transition-state theory with quantum modes and no thermal expansion, times Skodje and Truhlar's tunnelling factor for a parabolic barrier. A prefactor is one saddle's rate divided by exp(−barrier/kT), so it includes the zero-point energy, which the barrier leaves out. Every method's rate has r²SCAN's prefactor, in which any other mode within 15 cm⁻¹ of zero counts as 15. The modes are the whole cell's, at the lower cutoff. Structures and charges are r²SCAN's. In, Ga and Zn count as bonded to O within 2.65, 2.35 and 2.5 Å, and to H within 2.45, 2.2 and 2.25. A bond to O is broken or made if it passes that by 0.15 Å on both sides. Coordinates are in Å from the O, the vacant site, the H or the middle of two H.", "film's_making": "The film is modelled by 8 cubic, periodic and stoichiometric cells of 174 atoms, with no surface and no hydrogen of their own. A learned potential cooled each from a melt, at 10 K/ps from 1,900 to 700 K, at no pressure. r²SCAN relaxed the cells to zero pressure, though a cube keeps a shear stress of about 1 GPa, and aged them: it put a vacancy (neutral, and +2) or a proton at each O, or a hydride beside each metal atom, relaxed, undid that and relaxed again, and kept any form that was over 0.04 eV lower with no O–O or metal–metal bond. A wider search can still find lower ones. A sputtered or ALD film isn't made so, and its structure may differ.", "known_errors": "At 34 sites r²SCAN's search was repeated with twice the effort and another seed. Of their 50 lowest barriers, 37 stayed within 0.05 eV. The rest moved by a median of 24%, and three several-fold, mostly as the defect began in another form. At the full cutoff and with opposite finite differences, 12 hops' r²SCAN prefactors moved by 0.08 of a decade (root mean square; 20%), but the harmonic approximation itself wasn't tested. Converged again in cells eight times as large, in r²SCAN at the lower cutoff, 61 barriers moved by 0.10 eV (root mean square; 12% of their mean), and most where the defect rearranges the film widely. Nine more had saddles whose filled level lay over r²SCAN's conduction edge or within 0.3 eV of it, and at least four of those ionised. Even with their electrons kept at the defect, the nine fell by 25% on average (17% in HSE06 at those structures), and two by over 75%. At the same structures, 31 r²SCAN barriers differed in VASP by 0.05 eV (root mean square; 6%). Against the RPA at the same structures, 36 barriers of defects with H were on average 12% lower in r²SCAN, and 7 to 8% in HSE06 and DD-PBE0, while HISS's scattered by 12%. For 24 of bare vacancies, the root mean square difference was 5% in HSE06 and DD-PBE0, 10% in r²SCAN and 14% in HISS. ", "lab_check": "We found no measured barrier or rate that is known to be this defect's, so these values are unchecked. Models of films' anneals and transistors' drift that were built on like calculations have missed their tests against measurements.", "cell": {"atoms": "In24 Ga36 Zn12 O102", "side_Å": 12.92, "film's_density_g/cm³": 5.81}, "site": "cell 8, site 164 (In2Ga), an O that was chosen at random, apart from its cell's others", "charges": [{"charge": "+2", "start": {"vacant_O_site_in_the_perfect_film,_which_isn't_the_chosen_one": {"its_metals_(and_how_many_O_each_has)": "Ga at 1.85 Å (4 O), Ga at 2.00 Å (5 O), In at 2.10 Å (6 O)", "Bader_charge_e": -1.31, "electron's_potential_energy_over_the_mean_at_O_eV": 0.02}}, "search": "20 relaxations at neighbouring places, 38 NEBs and 44 saddles", "hops": [{"hop": "the vacancy moves", "saddles_on_the_way": 1, "film's_change": {"furthest_move": "O by 1.81 Å", "move_over_0.5_Å": "2 O", "bonds_broken": "2 In–O and 1 Zn–O", "bonds_made": "2 Ga–O"}, "saddle": {"its_unstable_mode_moves_most": "O", "moving_O's_metals": "Ga at 1.78 Å (4 O), Ga at 1.78 Å (4 O)", "atoms_within_3.5_Å_of_the_moving_O_xyz": "O 0.00 0.00 0.00; Ga 1.75 -0.31 -0.15; Ga -1.56 -0.39 0.77; O -1.28 1.00 2.04; Ga -0.97 2.34 0.69; O -2.76 0.21 -0.65; O 1.85 -1.79 -1.21; O -0.46 2.61 -1.07; O 2.61 1.20 -0.72; O -0.27 -0.01 -3.07; O 2.63 -0.94 1.37; In -1.90 1.49 -2.27; O -2.24 -1.80 1.70; Ga 0.79 -1.61 -2.95", "imaginary_wavenumber_cm⁻¹": 77}, "end": {"metals_about_the_emptied_site": "In2Ga"}, "end_over_the_start_eV": {"r²SCAN": 0.44, "HSE06": 0.44, "DD-PBE0": 0.45, "HISS": 0.46, "HSE06, relaxed": 0.43}, "barrier_eV": {"r²SCAN": 0.6, "HSE06": 0.59, "DD-PBE0": 0.58, "HISS": 0.57, "HSE06, relaxed": 0.59}, "barrier's_range_across_methods": {"eV": 0.03, "percent_of_their_mean": 5}, "zero-point_change_eV": 0.01, "rates": {"100 °C": {"prefactor_THz": 1.2, "log10_of_the_rate_per_second": {"r²SCAN": 4.0, "HSE06": 4.2, "DD-PBE0": 4.2, "HISS": 4.4, "HSE06, relaxed": 4.1}, "range_in_decades": 0.4}, "250 °C": {"prefactor_THz": 1.2, "log10_of_the_rate_per_second": {"r²SCAN": 6.3, "HSE06": 6.5, "DD-PBE0": 6.5, "HISS": 6.6, "HSE06, relaxed": 6.4}, "range_in_decades": 0.3}, "400 °C": {"prefactor_THz": 1.3, "log10_of_the_rate_per_second": {"r²SCAN": 7.6, "HSE06": 7.7, "DD-PBE0": 7.7, "HISS": 7.9, "HSE06, relaxed": 7.7}, "range_in_decades": 0.2}}}, {"hop": "the vacancy moves", "saddles_on_the_way": 3, "film's_change": {"furthest_move": "O by 2.05 Å", "move_over_0.5_Å": "4 O and 2 Ga", "bonds_broken": "2 In–O and 3 Ga–O", "bonds_made": "2 In–O and 4 Ga–O"}, "saddle": {"its_unstable_mode_moves_most": "Ga", "moving_O's_metals": "Ga at 1.81 Å (4 O), In at 2.16 Å (6 O)", "atoms_within_3.5_Å_of_the_moving_O_xyz": "O 0.00 0.00 0.00; Ga -0.02 1.76 0.41; In -1.16 -0.69 1.69; Ga 1.42 -0.91 -2.15; O -0.89 1.65 2.12; Zn -2.50 1.19 -0.68; O -0.11 -1.79 -2.22; O 1.60 2.54 0.57; O -1.27 2.74 -0.52; O -1.08 -2.74 1.17; Ga -1.88 -1.39 -2.18; O -2.25 0.36 -2.31; O -3.16 0.05 0.81; O 0.51 -1.48 2.87", "imaginary_wavenumber_cm⁻¹": 76}, "end": {"metals_about_the_emptied_site": "InGa2Zn"}, "end_over_the_start_eV": {"r²SCAN": 0.57, "HSE06": 0.67, "DD-PBE0": 0.69, "HISS": 0.77, "HSE06, relaxed": 0.68}, "barrier_eV": {"r²SCAN": 1.48, "HSE06": 1.6, "DD-PBE0": 1.63, "HISS": 1.74, "HSE06, relaxed": 1.62}, "barrier's_range_across_methods": {"eV": 0.25, "percent_of_their_mean": 16}, "zero-point_change_eV": -0.04, "rates": {"100 °C": {"prefactor_THz": 12.0, "log10_of_the_rate_per_second": {"r²SCAN": -7.0, "HSE06": -8.6, "DD-PBE0": -8.9, "HISS": -10.4, "HSE06, relaxed": -8.7}, "range_in_decades": 3.4}, "250 °C": {"prefactor_THz": 11.0, "log10_of_the_rate_per_second": {"r²SCAN": -1.3, "HSE06": -2.4, "DD-PBE0": -2.7, "HISS": -3.7, "HSE06, relaxed": -2.5}, "range_in_decades": 2.4}, "400 °C": {"prefactor_THz": 10.0, "log10_of_the_rate_per_second": {"r²SCAN": 1.9, "HSE06": 1.0, "DD-PBE0": 0.8, "HISS": 0.0, "HSE06, relaxed": 0.9}, "range_in_decades": 1.9}}}, {"hop": "the vacancy moves", "saddles_on_the_way": 3, "at_the_highest": "a rearrangement on the way", "film's_change": {"furthest_move": "O by 2.00 Å", "move_over_0.5_Å": "4 O and 1 Ga", "bonds_broken": "1 In–O and 3 Ga–O", "bonds_made": "1 In–O and 3 Ga–O"}, "saddle": {"its_unstable_mode_moves_most": "Ga", "moving_O's_metals": "Ga at 1.79 Å (4 O), In at 2.02 Å (5 O)", "atoms_within_3.5_Å_of_the_moving_O_xyz": "O 0.00 0.00 0.00; Ga -1.68 0.47 0.37; In 1.80 0.88 -0.28; O -2.47 -1.19 0.12; Ga 0.04 -1.88 -2.36; O 1.10 2.19 -1.79; In 0.81 -1.84 2.44; O 1.04 -0.49 -2.97; O 2.89 0.00 1.34; O 1.66 -2.62 0.78; O -2.41 0.60 2.14; O -2.84 1.64 -0.47; O 0.73 0.05 3.28; Ga 0.28 1.25 -3.15", "imaginary_wavenumber_cm⁻¹": 80}, "end": {"metals_about_the_emptied_site": "In2Ga2"}, "end_over_the_start_eV": {"r²SCAN": 1.44, "HSE06": 1.43, "DD-PBE0": 1.43, "HISS": 1.44, "HSE06, relaxed": 1.42}, "barrier_eV": {"r²SCAN": 1.8, "HSE06": 1.78, "DD-PBE0": 1.77, "HISS": 1.73, "HSE06, relaxed": 1.78}, "barrier's_range_across_methods": {"eV": 0.07, "percent_of_their_mean": 4}, "zero-point_change_eV": 0.0, "rates": {"100 °C": {"prefactor_THz": 26.0, "log10_of_the_rate_per_second": {"r²SCAN": -10.9, "HSE06": -10.6, "DD-PBE0": -10.5, "HISS": -9.9, "HSE06, relaxed": -10.7}, "range_in_decades": 1.0}, "250 °C": {"prefactor_THz": 30.0, "log10_of_the_rate_per_second": {"r²SCAN": -3.9, "HSE06": -3.7, "DD-PBE0": -3.6, "HISS": -3.2, "HSE06, relaxed": -3.7}, "range_in_decades": 0.7}, "400 °C": {"prefactor_THz": 32.0, "log10_of_the_rate_per_second": {"r²SCAN": 0.0, "HSE06": 0.2, "DD-PBE0": 0.2, "HISS": 0.6, "HSE06, relaxed": 0.1}, "range_in_decades": 0.6}}}]}, {"charge": "0", "start": {"vacant_O_site_in_the_perfect_film": {"its_metals_(and_how_many_O_each_has)": "Ga at 1.81 Å (4 O), In at 2.18 Å (6 O), In at 2.24 Å (6 O)", "Bader_charge_e": -1.31, "electron's_potential_energy_over_the_mean_at_O_eV": 0.69}, "trapped_electrons": {"of_the_highest_filled_level": "Ga with 3 O has 27% (and gains 0.76 e), In with 5 O has 13% (and gains 0.36 e)", "closest_of_those_metals": "Ga–In at 2.72 Å, against 3.42 in the perfect film"}}, "search": "12 relaxations at neighbouring places, 18 NEBs and 24 saddles", "ionising": "It can give electrons to the conduction band. In r²SCAN the lowest such way found has its top 0.56 eV over the start. That is only an upper bound, and has no rate, since the band lies well over its true edge at this k-point.", "hops": [{"hop": "the vacancy moves", "saddles_on_the_way": 3, "at_the_highest": "a rearrangement on the way", "film's_change": {"furthest_move": "O by 4.11 Å", "move_over_0.5_Å": "2 O, 1 Ga and 1 In", "bonds_broken": "3 In–O and 1 Zn–O", "bonds_made": "2 In–O and 3 Ga–O"}, "saddle": {"its_unstable_mode_moves_most": "O", "moving_O's_metals": "In at 2.10 Å (4 O), In at 2.18 Å (5 O), In at 2.24 Å (5 O)", "atoms_within_3.5_Å_of_the_moving_O_xyz": "O 0.00 0.00 0.00; In -0.69 0.19 1.97; In 0.41 -1.95 -0.88; In 2.11 0.57 0.48; Ga -1.05 0.61 -2.05; O 2.46 -1.08 -0.74; O 1.36 2.52 0.77; O -1.58 2.31 -1.47; O -1.22 -2.40 1.83; In 0.13 3.36 -0.75; O -2.58 -0.42 -2.33", "imaginary_wavenumber_cm⁻¹": 129}, "end": {"trapped_electrons": {"of_the_highest_filled_level": "In with 3 O has 25% (and gains 0.78 e), In with 4 O has 12% (and gains 0.33 e)", "closest_of_those_metals": "In–In at 2.82 Å, against 3.24 in the perfect film"}, "metals_about_the_emptied_site": "In3"}, "end_over_the_start_eV": {"r²SCAN": -0.36, "HSE06": -0.52, "DD-PBE0": -0.57, "HISS": -0.74, "HSE06, relaxed": -0.43}, "barrier_eV": {"r²SCAN": 0.26, "HSE06": 0.33, "DD-PBE0": 0.42, "HISS": 0.56, "HSE06, relaxed": 0.42}, "barrier's_range_across_methods": {"eV": 0.3, "percent_of_their_mean": 75}, "zero-point_change_eV": 0.01, "other_saddles_that_slow_it": [{"over_r²SCAN's_highest_eV": {"r²SCAN": -0.04, "HSE06": -0.16, "DD-PBE0": -0.28, "HISS": -0.48}, "imaginary_wavenumber_cm⁻¹": 66, "zero-point_change_eV": 0.03, "prefactor_THz": {"100 °C": 0.37, "250 °C": 0.43, "400 °C": 0.45}}], "rates": {"100 °C": {"prefactor_THz": 1.5, "log10_of_the_rate_per_second": {"DD-PBE0": 6.4}}, "250 °C": {"prefactor_THz": 1.6, "log10_of_the_rate_per_second": {"DD-PBE0": 8.1}}, "400 °C": {"prefactor_THz": 1.7, "log10_of_the_rate_per_second": {"DD-PBE0": 9.0}}}, "notes": ["At the saddle, in r²SCAN, HSE06, HISS and relaxed HSE06, the highest filled level lies over the conduction edge or within 0.3 eV of it, so in a larger cell the band may take its electrons.", "Its rates count the other saddle given too, while the barrier and the prefactor beside them are those of r²SCAN's highest alone. A height over it is from single points at both saddles, as the search left them, with spin tested only at a narrow gap."]}]}], "note_on_the_runs": "A run of rough relaxations has up to four, with the time of all and the steps of the longest.", "run_times": ["rough r²SCAN relaxations of a search, in our DFT code, 9 runs (173 atoms): 352 to 826 s each on 4 vCPUs (AMD EPYC, Intel Xeon).", "rough r²SCAN bands, with their saddles and descents, in our DFT code, 20 runs (173 atoms): 460 to 4,452 s each on 8 vCPUs (AMD EPYC, Intel Xeon).", "rough r²SCAN bands, with their saddles and descents, in our DFT code, 36 runs (173 atoms): 286 to 7,942 s each on 4 vCPUs (AMD EPYC, Intel Xeon).", "r²SCAN saddle search and single point, in our DFT code, 5 runs (173 atoms): 263 to 802 s each on 8 vCPUs (AMD EPYC, Intel Xeon).", "single points in HSE06, DD-PBE0, HISS, with the search for lower states, in our DFT code, 8 runs (173 atoms): 41 to 112 s each on one H100.", "HSE06 saddle search and single point, in our DFT code, 4 runs (173 atoms): 32 to 43 s each on one H100.", "r²SCAN relaxation and single point, in our DFT code, 4 runs (173 atoms): 211 to 581 s each on 8 vCPUs (AMD EPYC, Intel Xeon).", "HSE06 relaxation and single point, in our DFT code, 4 runs (173 atoms): 23 to 30 s each on one H100.", "the whole cell's rough r²SCAN force constants, by finite differences, in our DFT code, 7 runs (173 atoms): 192 to 242 s each on one H100.", "single points in r²SCAN, HSE06, DD-PBE0, HISS, with the search for lower states, in our DFT code, 3 runs (173 atoms): 49 to 135 s each on one H100."]}